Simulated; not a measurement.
{"material": "R-3m Th₃N₄(01-15) on Pnnm FeP₂(001)", "family": "junctions of semiconductors and insulators", "design": {"substrate": "FeP2", "film": "Th3N4", "fit": 1}, "method": "One abrupt interface between two stoichiometric slabs in vacuum, at 0 K, with the film strained to the substrate. Indices are on the axes of each space group's standard setting. Each crystal was relaxed beforehand in r²SCAN+rVV10 in VASP. The learned potential PET-MAD ranked its faces and endings, and with D3 chose the arrangement, and but for magnetic metals and some other magnets set the film's thinning and inner displacements and each slab's far face, which DFT holds as they are. r²SCAN+rVV10 in our DFT code (PAW, 480 eV, dipole correction) relaxed up to 6 Å on each side of the interface, and the same atoms of each slab alone, for up to three pairs of endings. The values are those of the pair with the highest work of separation less the cost of its two cuts, which is the potential's less what the bare slabs gain in DFT. Band edges are those of the unstrained bulk crystals in HSE06, plus any spin–orbit shift from r²SCAN in VASP, lined up by the atoms' potentials in each slab's middle, and followed to the interface along any field there.", "check_against_measurements": {"summary": "The valence offsets were compared with published measurements on 103 pairs, whatever face was measured, and the conduction offsets on 40, many of them derived from measured gaps. They were 0.91 and 0.93 eV off (root mean square). Half of the valence offsets were within 0.38 eV, but 19 missed by over 1 eV, and the worst by 3.9 eV. Sorted afterwards, those with a face that is said to be made neutral by a partly filled plane, or with a warning of a field, did no better than predicting no change, and those with a gap of over 6 eV were about 1.2 eV off. The work and the dipole are unchecked. About a fifth of the library was added after this comparison: most of its magnets, ordered alloys and semimetals, every crystal of over 24 atoms, and those with Pr, Nd or a noble gas.", "properties": {"valence offset": {"bar": "missed, with a mean error in a change of 0.92 eV, against a bar of 0.35 and 1.76 for predicting no change", "least_change_taken_as_resolved": "0.95 eV"}, "conduction offset": {"bar": "missed, with a mean error in a change of 0.70 eV, against a bar of 0.35 and 1.42 for predicting no change", "least_change_taken_as_resolved": "0.95 eV"}}}, "known_limit": "Our DFT code often warns that a k-mesh, which is shifted off Γ, lacks the crystal's symmetry. For 107 bulk crystals with that warning, the HSE06 gaps were within 0.1 eV of VASP's. Its effect on the slabs is untested.", "warnings": ["Nothing tests how far the two crystals would react in time, or whether this interface could be grown. Other faces, endings or oxygen contents can give very different values."], "caution": "Some of these results are doubtful; see the notes after them.", "substrate": {"formula": "FeP2", "space_group": "Pnnm", "lattice_lengths_A": [4.918, 5.621, 2.711], "face": "(001)", "cells_in_the_ending": 1, "outer_planes_before_relaxing": "FeP₂, FeP₂ at 1.4 Å, FeP₂ at 2.7 Å", "on_the_relaxed_bare_face": "each element's outermost atom lies at a depth of 0.0 Å for P and 0.0 Å for Fe", "hse06_gap_eV": 1.61, "r2scan_rvv10_gap_without_spin_orbit_coupling_eV": 0.68, "spin_orbit_coupling_included": false, "bare_ionisation_energy_eV": 5.76, "bare_electron_affinity_eV": 4.15}, "film": {"formula": "Th3N4", "space_group": "R-3m", "lattice_lengths_A": [3.872, 3.872, 27.299], "face": "(01-15)", "cells_in_the_ending": 1, "outer_planes_before_relaxing": "N, ThN at 0.6 Å, Th at 1.0 Å, ThN at 1.3 Å", "on_the_relaxed_bare_face": "each element's outermost atom lies at a depth of 0.0 Å for N and 0.6 Å for Th", "note": "The lattice lengths are the unstrained crystal's, and the bare levels the strained film's.", "hse06_gap_eV": 2.23, "r2scan_rvv10_gap_without_spin_orbit_coupling_eV": 1.74, "spin_orbit_coupling_included": true, "bare_ionisation_energy_eV": 3.8, "bare_electron_affinity_eV": 1.57}, "fit": "2 cells of Th₃N₄(01-15) on 3 of FeP₂(001), with [2-1-10] along [110], in 82.9 Å² and 251 atoms; the film is strained by +4.4% and −3.9% in the plane and +0.6% along its normal", "values": {"valence_offset_eV": 0.22, "conduction_offset_eV": 0.84, "work_of_separation_J_per_m2": 1.96, "shortest_distance_across_A": 1.66, "interface_dipole_eV": -1.74, "alignment": "staggered (type II), with the lower conduction edge in FeP₂ and the higher valence edge in Th₃N₄"}, "standard_errors": {}, "definitions": {"valence_offset_eV": "The film's valence edge less the substrate's.", "conduction_offset_eV": "The film's conduction edge less the substrate's.", "work_of_separation_J_per_m2": "The energy to part the interface into two relaxed slabs, with the film still strained.", "shortest_distance_across_A": "The shortest distance between an atom of the substrate and one of the film.", "interface_dipole_eV": "How far joining raises the film's levels against the substrate's, from where a common vacuum level puts them."}, "search": ["the learned potential PET-MAD, with D3's dispersion, relaxed 32 placings, and has a work of separation of 2.04 J/m² for this one", "FeP₂ ends, before relaxing and in one cell of its face, in FeP₂, FeP₂ at 1.4 Å, FeP₂ at 2.7 Å", "Th₃N₄ ends, before relaxing and in one cell of its face, in N, ThN at 0.6 Å, Th at 1.0 Å, ThN at 1.3 Å"], "other_endings": [], "bonding": "shortest distance across 1.66 Å (N–P, the film's atom first); contacts within 1.17 times their covalent radii and 0.7 Å of both atoms' shortest: N–P 1.2 per nm² at 1.66 Å, N–Fe 2.4 per nm² at 1.76–2.03 Å, Th–P 12.1 per nm² at 2.78–3.52 Å, Th–Fe 1.2 per nm² at 3.24 Å", "structure": {"cell_A": [[4.918, 5.621, 0.0], [-9.836, 5.621, 0.0], [0.0, 0.0, 56.0]], "symbols": "Fe P P Fe P P Fe P P Fe P P Fe P P Fe P P Fe P P Fe P P Fe P P Fe P P Fe P P Fe P P Fe P P Fe P P Fe P P Fe P P Fe P P Fe P P Fe P P Fe P P Fe P P Fe P P Fe P P Fe P P Fe P P Fe P P Fe P P Fe P P Fe P P Fe P P Fe P P Fe P P Fe P P Fe P P Fe P P Fe P P Fe P P Fe P P Fe P P Fe P P Fe P P Fe P P Fe P P Fe P P Fe P P Fe P P Fe P P Fe P P Fe P P Fe P P Fe P P N N Th Th Th N N N N Th Th Th N N N N Th Th Th N N N N Th Th Th N N N N Th Th Th N N N N Th Th Th N N N N Th Th Th N N N N Th Th Th N N N N Th Th Th N N N N Th Th Th N N N N Th Th Th N N N N Th Th Th N N N N Th Th Th N N N N Th Th Th N N", "substrate_atoms": 153, "positions_from_the_learned_potential_A": [[-4.92, 5.62, 7.08], [-5.71, 3.6, 7.07], [-4.12, 7.64, 7.07], [-2.46, 8.43, 8.29], [-8.21, 4.89, 8.26], [-1.62, 6.36, 8.27], [-4.92, 5.62, 9.69], [-5.76, 3.56, 9.67], [-4.08, 7.69, 9.67], [-2.46, 8.43, 11.01], [-8.22, 4.89, 11.01], [-1.62, 6.35, 11.01], [-4.92, 5.62, 12.36], [-5.76, 3.55, 12.36], [-4.08, 7.7, 12.36], [-2.46, 8.43, 13.71], [-8.22, 4.89, 13.71], [-1.62, 6.36, 13.71], [-4.92, 5.62, 15.07], [-5.76, 3.55, 15.07], [-4.08, 7.7, 15.07], [-2.46, 8.43, 16.42], [-8.22, 4.89, 16.42], [-1.62, 6.36, 16.42], [-4.92, 5.62, 17.78], [-5.76, 3.55, 17.78], [-4.08, 7.7, 17.78], [-2.46, 8.43, 19.13], [-8.22, 4.89, 19.13], [-1.62, 6.36, 19.13], [-4.92, 5.62, 20.49], [-5.76, 3.55, 20.49], [-4.08, 7.7, 20.49], [-2.46, 8.43, 21.84], [-8.22, 4.89, 21.84], [-1.62, 6.36, 21.84], [-4.92, 5.62, 23.2], [-5.76, 3.55, 23.2], [-4.08, 7.7, 23.2], [-2.47, 8.43, 24.52], [-8.24, 4.89, 24.57], [-1.61, 6.35, 24.55], [-4.94, 5.61, 25.83], [-5.73, 3.51, 25.74], [-4.13, 7.68, 25.85], [-2.57, 8.39, 27.18], [-8.29, 4.87, 27.42], [-1.62, 6.37, 27.32], [-4.96, 5.53, 28.43], [-5.67, 3.56, 27.93], [-3.99, 7.6, 28.69], [-9.83, 5.62, 7.08], [-5.71, 9.22, 7.07], [0.8, 2.02, 7.07], [2.46, 2.81, 8.29], [1.62, 4.89, 8.26], [-6.53, 6.36, 8.27], [-9.83, 5.62, 9.69], [-5.76, 9.18, 9.67], [0.84, 2.07, 9.67], [2.46, 2.81, 11.01], [1.62, 4.89, 11.01], [-6.54, 6.35, 11.01], [0.0, 0.0, 12.36], [-5.76, 9.17, 12.36], [0.84, 2.08, 12.36], [2.46, 2.81, 13.71], [1.62, 4.89, 13.71], [-6.54, 6.36, 13.71], [0.0, 0.0, 15.07], [-5.76, 9.17, 15.07], [0.84, 2.08, 15.07], [2.46, 2.81, 16.42], [1.62, 4.89, 16.42], [-6.54, 6.36, 16.42], [0.0, 0.0, 17.78], [-5.76, 9.17, 17.78], [0.84, 2.08, 17.78], [2.46, 2.81, 19.13], [1.62, 4.89, 19.13], [-6.54, 6.36, 19.13], [0.0, 0.0, 20.49], [-5.76, 9.17, 20.49], [0.84, 2.08, 20.49], [2.46, 2.81, 21.84], [1.62, 4.89, 21.84], [-6.54, 6.36, 21.84], [0.0, 0.0, 23.2], [-5.76, 9.17, 23.2], [0.84, 2.08, 23.2], [2.45, 2.82, 24.55], [1.62, 4.89, 24.57], [-6.55, 6.35, 24.55], [4.91, 5.63, 25.93], [-5.76, 9.19, 25.9], [0.86, 2.06, 25.9], [-7.32, 8.43, 27.26], [1.61, 4.9, 27.43], [-6.56, 6.34, 27.29], [-0.01, 0.07, 28.79], [-5.76, 9.14, 28.67], [0.85, 2.07, 28.47], [0.0, 5.62, 7.08], [-0.79, 3.6, 7.07], [0.8, 7.64, 7.07], [-2.46, 2.81, 8.29], [-3.29, 4.89, 8.26], [3.3, 6.36, 8.27], [0.0, 5.62, 9.69], [-0.84, 3.56, 9.67], [0.84, 7.69, 9.67], [-2.46, 2.81, 11.01], [-3.3, 4.89, 11.01], [3.3, 6.35, 11.01], [-0.0, 5.62, 12.36], [-0.84, 3.55, 12.36], [0.84, 7.7, 12.36], [-2.46, 2.81, 13.71], [-3.3, 4.89, 13.71], [3.3, 6.36, 13.71], [-0.0, 5.62, 15.07], [-0.84, 3.55, 15.07], [0.84, 7.7, 15.07], [-2.46, 2.81, 16.42], [-3.3, 4.89, 16.42], [3.3, 6.36, 16.42], [-0.0, 5.62, 17.78], [-0.84, 3.55, 17.78], [0.84, 7.7, 17.78], [-2.46, 2.81, 19.13], [-3.3, 4.89, 19.13], [3.3, 6.36, 19.13], [-0.0, 5.62, 20.49], [-0.84, 3.55, 20.49], [0.84, 7.7, 20.49], [-2.46, 2.81, 21.84], [-3.3, 4.89, 21.84], [3.3, 6.36, 21.84], [-0.0, 5.62, 23.2], [-0.84, 3.55, 23.2], [0.84, 7.7, 23.2], [-2.44, 2.8, 24.54], [-3.29, 4.89, 24.53], [3.31, 6.35, 24.57], [0.01, 5.62, 25.9], [-0.8, 3.54, 25.86], [0.86, 7.65, 25.84], [-2.47, 2.8, 27.18], [-3.29, 4.9, 27.2], [3.31, 6.35, 27.42], [-0.05, 5.62, 28.69], [-0.8, 3.59, 28.3], [0.84, 7.68, 28.47], [-6.18, 5.95, 48.93], [0.54, 2.79, 47.78], [-5.78, 8.08, 48.34], [-1.73, 2.29, 47.75], [-4.7, 4.66, 47.69], [-1.91, 4.88, 47.47], [-4.3, 6.81, 47.02], [-6.42, 8.47, 46.18], [-1.8, 2.3, 45.48], [1.28, 2.25, 45.53], [-1.87, 4.78, 45.08], [-4.89, 7.15, 44.83], [-4.36, 4.46, 44.84], [-6.98, 6.51, 44.17], [0.73, 2.65, 43.28], [-1.94, 4.77, 42.63], [1.08, 4.81, 42.6], [-4.45, 4.43, 42.3], [-7.52, 6.85, 42.0], [-4.5, 6.89, 41.97], [2.67, 3.39, 41.31], [-1.92, 2.4, 40.41], [-4.58, 4.52, 39.76], [-1.56, 4.56, 39.73], [-4.63, 6.99, 39.42], [2.13, 3.79, 39.12], [-7.14, 6.64, 39.09], [0.03, 3.14, 38.44], [-2.1, 4.96, 37.53], [-4.77, 7.08, 36.88], [-4.2, 4.31, 36.85], [-7.28, 6.74, 36.55], [-0.51, 3.54, 36.25], [2.51, 3.58, 36.22], [-2.62, 2.89, 35.56], [-4.75, 4.65, 34.67], [-7.47, 6.59, 34.28], [-4.34, 6.75, 33.88], [2.57, 3.44, 33.64], [-3.15, 3.2, 33.36], [0.09, 3.16, 33.51], [-2.8, 5.45, 32.64], [-5.67, 7.59, 32.2], [2.23, 3.82, 31.37], [-6.86, 6.52, 30.65], [0.04, 3.15, 31.08], [-2.74, 5.17, 30.32], [-2.3, 2.9, 31.18], [-5.08, 5.13, 30.27], [-3.72, 8.76, 48.93], [3.0, 5.6, 47.78], [-8.24, 5.27, 48.34], [0.73, 5.1, 47.75], [-2.24, 7.47, 47.69], [0.55, 7.69, 47.47], [-6.76, 3.99, 47.02], [-8.87, 5.66, 46.18], [0.66, 5.11, 45.48], [3.73, 5.06, 45.53], [0.59, 7.59, 45.08], [-7.35, 4.34, 44.83], [-1.9, 7.27, 44.84], [-4.52, 9.32, 44.17], [3.19, 5.46, 43.28], [0.52, 7.58, 42.63], [-1.37, 2.0, 42.6], [-1.99, 7.24, 42.3], [-5.06, 9.66, 42.0], [-6.96, 4.08, 41.97], [0.21, 0.58, 41.31], [0.54, 5.21, 40.41], [-2.12, 7.33, 39.76], [0.9, 7.37, 39.73], [-7.09, 4.18, 39.42], [-0.33, 0.98, 39.12], [-4.68, 9.45, 39.09], [2.49, 5.95, 38.44], [0.36, 7.77, 37.53], [-7.23, 4.27, 36.88], [-1.74, 7.12, 36.85], [-4.82, 9.55, 36.55], [1.95, 6.35, 36.25], [0.05, 0.77, 36.22], [-0.16, 5.7, 35.56], [-2.28, 7.44, 34.65], [-4.69, 9.61, 34.11], [-6.89, 4.06, 34.01], [-0.01, 0.76, 33.84], [-0.7, 6.05, 33.34], [2.49, 6.12, 33.42], [-0.36, 8.22, 32.73], [-7.39, 4.49, 31.74], [-0.15, 0.52, 30.86], [-4.61, 9.41, 31.25], [2.33, 6.11, 30.82], [-1.05, 8.57, 30.62], [-0.29, 5.65, 30.74], [-3.22, 7.71, 30.19]], "relaxed_positions_A": [[-4.92, 5.62, 7.08], [-5.71, 3.6, 7.07], [-4.12, 7.64, 7.07], [-2.46, 8.43, 8.29], [-8.21, 4.89, 8.26], [-1.62, 6.36, 8.27], [-4.92, 5.62, 9.69], [-5.76, 3.56, 9.67], [-4.08, 7.69, 9.67], [-2.46, 8.43, 11.01], [-8.22, 4.89, 11.01], [-1.62, 6.35, 11.01], [-4.92, 5.62, 12.36], [-5.76, 3.55, 12.36], [-4.08, 7.7, 12.36], [-2.46, 8.43, 13.71], [-8.22, 4.89, 13.71], [-1.62, 6.36, 13.71], [-4.92, 5.62, 15.07], [-5.76, 3.55, 15.07], [-4.08, 7.7, 15.07], [-2.46, 8.43, 16.42], [-8.22, 4.89, 16.42], [-1.62, 6.36, 16.42], [-4.92, 5.62, 17.78], [-5.76, 3.55, 17.78], [-4.08, 7.7, 17.78], [-2.46, 8.43, 19.13], [-8.22, 4.89, 19.13], [-1.62, 6.36, 19.13], [-4.92, 5.62, 20.49], [-5.76, 3.55, 20.49], [-4.08, 7.7, 20.49], [-2.46, 8.43, 21.84], [-8.22, 4.89, 21.84], [-1.62, 6.36, 21.84], [-4.92, 5.62, 23.2], [-5.76, 3.55, 23.2], [-4.08, 7.7, 23.2], [-2.46, 8.43, 24.55], [-8.24, 4.89, 24.59], [-1.61, 6.35, 24.57], [-4.93, 5.63, 25.86], [-5.74, 3.54, 25.79], [-4.12, 7.69, 25.88], [-2.53, 8.39, 27.2], [-8.25, 4.87, 27.48], [-1.63, 6.35, 27.37], [-4.99, 5.45, 28.54], [-5.67, 3.47, 28.06], [-3.96, 7.64, 28.77], [-9.83, 5.62, 7.08], [-5.71, 9.22, 7.07], [0.8, 2.02, 7.07], [2.46, 2.81, 8.29], [1.62, 4.89, 8.26], [-6.53, 6.36, 8.27], [-9.83, 5.62, 9.69], [-5.76, 9.18, 9.67], [0.84, 2.07, 9.67], [2.46, 2.81, 11.01], [1.62, 4.89, 11.01], [-6.54, 6.35, 11.01], [0.0, 0.0, 12.36], [-5.76, 9.17, 12.36], [0.84, 2.08, 12.36], [2.46, 2.81, 13.71], [1.62, 4.89, 13.71], [-6.54, 6.36, 13.71], [0.0, 0.0, 15.07], [-5.76, 9.17, 15.07], [0.84, 2.08, 15.07], [2.46, 2.81, 16.42], [1.62, 4.89, 16.42], [-6.54, 6.36, 16.42], [0.0, 0.0, 17.78], [-5.76, 9.17, 17.78], [0.84, 2.08, 17.78], [2.46, 2.81, 19.13], [1.62, 4.89, 19.13], [-6.54, 6.36, 19.13], [0.0, 0.0, 20.49], [-5.76, 9.17, 20.49], [0.84, 2.08, 20.49], [2.46, 2.81, 21.84], [1.62, 4.89, 21.84], [-6.54, 6.36, 21.84], [0.0, 0.0, 23.2], [-5.76, 9.17, 23.2], [0.84, 2.08, 23.2], [2.45, 2.82, 24.58], [1.62, 4.89, 24.59], [-6.55, 6.36, 24.55], [4.91, 5.63, 25.95], [-5.76, 9.19, 25.91], [0.86, 2.07, 25.94], [-7.31, 8.43, 27.35], [1.6, 4.91, 27.48], [-6.52, 6.35, 27.3], [-0.0, 0.05, 28.74], [-5.76, 9.22, 28.68], [0.87, 2.03, 28.63], [0.0, 5.62, 7.08], [-0.79, 3.6, 7.07], [0.8, 7.64, 7.07], [-2.46, 2.81, 8.29], [-3.29, 4.89, 8.26], [3.3, 6.36, 8.27], [0.0, 5.62, 9.69], [-0.84, 3.56, 9.67], [0.84, 7.69, 9.67], [-2.46, 2.81, 11.01], [-3.3, 4.89, 11.01], [3.3, 6.35, 11.01], [0.0, 5.62, 12.36], [-0.84, 3.55, 12.36], [0.84, 7.7, 12.36], [-2.46, 2.81, 13.71], [-3.3, 4.89, 13.71], [3.3, 6.36, 13.71], [0.0, 5.62, 15.07], [-0.84, 3.55, 15.07], [0.84, 7.7, 15.07], [-2.46, 2.81, 16.42], [-3.3, 4.89, 16.42], [3.3, 6.36, 16.42], [0.0, 5.62, 17.78], [-0.84, 3.55, 17.78], [0.84, 7.7, 17.78], [-2.46, 2.81, 19.13], [-3.3, 4.89, 19.13], [3.3, 6.36, 19.13], [0.0, 5.62, 20.49], [-0.84, 3.55, 20.49], [0.84, 7.7, 20.49], [-2.46, 2.81, 21.84], [-3.3, 4.89, 21.84], [3.3, 6.36, 21.84], [0.0, 5.62, 23.2], [-0.84, 3.55, 23.2], [0.84, 7.7, 23.2], [-2.44, 2.81, 24.55], [-3.29, 4.89, 24.54], [3.31, 6.35, 24.59], [0.01, 5.63, 25.94], [-0.81, 3.55, 25.89], [0.88, 7.67, 25.88], [-2.45, 2.83, 27.23], [-3.31, 4.89, 27.24], [3.31, 6.38, 27.47], [-0.08, 5.63, 28.77], [-0.85, 3.6, 28.46], [0.87, 7.7, 28.58], [-6.12, 5.99, 49.16], [0.59, 2.83, 48.01], [-5.73, 8.12, 48.57], [-1.68, 2.33, 47.98], [-4.65, 4.7, 47.92], [-1.86, 4.92, 47.7], [-4.25, 6.85, 47.25], [-6.36, 8.51, 46.41], [-1.75, 2.34, 45.71], [1.33, 2.29, 45.76], [-1.82, 4.82, 45.31], [-4.84, 7.19, 45.06], [-4.3, 4.51, 45.07], [-6.93, 6.55, 44.4], [0.78, 2.69, 43.51], [-1.89, 4.81, 42.86], [1.14, 4.85, 42.83], [-4.4, 4.47, 42.52], [-7.47, 6.89, 42.23], [-4.45, 6.94, 42.2], [2.72, 3.43, 41.54], [-1.86, 2.44, 40.64], [-4.53, 4.56, 39.99], [-1.51, 4.6, 39.95], [-4.58, 7.03, 39.65], [2.18, 3.83, 39.35], [-7.09, 6.69, 39.32], [0.08, 3.18, 38.67], [-2.05, 5.0, 37.76], [-4.72, 7.12, 37.11], [-4.15, 4.35, 37.08], [-7.22, 6.78, 36.78], [-0.46, 3.58, 36.48], [2.56, 3.62, 36.45], [-2.57, 2.93, 35.79], [-4.73, 4.72, 34.86], [-7.49, 6.72, 34.41], [-4.32, 6.84, 34.1], [2.55, 3.54, 33.87], [-3.09, 3.29, 33.57], [0.06, 3.3, 33.64], [-2.76, 5.56, 32.77], [-5.6, 7.58, 32.31], [2.3, 3.86, 31.51], [-7.01, 6.58, 30.95], [0.06, 3.25, 31.22], [-2.73, 5.25, 30.52], [-2.3, 3.01, 31.32], [-5.17, 5.24, 30.28], [-3.66, 8.8, 49.16], [3.05, 5.64, 48.01], [-8.19, 5.31, 48.57], [0.78, 5.14, 47.98], [-2.19, 7.51, 47.92], [0.6, 7.73, 47.7], [-6.71, 4.04, 47.25], [-8.82, 5.7, 46.41], [0.71, 5.15, 45.71], [3.79, 5.1, 45.76], [0.64, 7.63, 45.31], [-7.3, 4.38, 45.06], [-1.84, 7.32, 45.07], [-4.47, 9.36, 44.4], [3.24, 5.5, 43.51], [0.57, 7.62, 42.86], [-1.32, 2.04, 42.83], [-1.94, 7.28, 42.52], [-5.01, 9.7, 42.23], [-6.91, 4.13, 42.2], [0.26, 0.62, 41.54], [0.59, 5.25, 40.64], [-2.07, 7.37, 39.99], [0.95, 7.41, 39.95], [-7.04, 4.22, 39.65], [-0.28, 1.02, 39.35], [-4.63, 9.5, 39.32], [2.54, 5.99, 38.67], [0.41, 7.81, 37.76], [-7.17, 4.31, 37.11], [-1.69, 7.16, 37.08], [-4.76, 9.59, 36.78], [2.0, 6.39, 36.48], [0.1, 0.81, 36.45], [-0.11, 5.74, 35.79], [-2.25, 7.52, 34.85], [-4.74, 9.69, 34.25], [-6.85, 4.11, 34.18], [0.0, 0.85, 34.02], [-0.62, 6.12, 33.59], [2.32, 6.2, 33.51], [-0.31, 8.29, 32.86], [-7.38, 4.48, 31.88], [-0.1, 0.62, 31.35], [-4.64, 9.45, 31.39], [2.35, 6.2, 31.07], [-1.02, 8.59, 30.78], [-0.29, 5.75, 30.79], [-3.19, 7.75, 30.24]], "largest_force_eV_per_A": 0.059}, "notes_on_the_results": {"warnings": ["Alone, the slab of FeP₂ has states deep in its gap, as a face that isn't fully reconstructed does. Its bare levels, the dipole and the work may therefore be far from a real surface's, and so may the line-up where the crystals hardly bond.", "The joined cell has next to no gap in r²SCAN, so the offsets depend on how the states there are filled."]}, "run_times": ["structure search with the learned potential PET-MAD and D3 (251 atoms): 588 s on 16 vCPUs (AMD EPYC).", "r²SCAN+rVV10 potentials and edges of a bulk crystal in our DFT code, 2 runs (6 to 7 atoms): 6 to 7 s each on 16 vCPUs (AMD EPYC).", "HSE06 band edges of a bulk crystal in our DFT code, 2 runs (6 to 7 atoms): 6 to 7 s each on 16 vCPUs (AMD EPYC).", "r²SCAN+rVV10 relaxation of a slab in our DFT code, 4 runs (98 to 251 atoms): 166 to 3,398 s each on 16 vCPUs (AMD EPYC, Intel Xeon).", "r²SCAN+rVV10 single point of a slab in our DFT code, 3 runs (98 to 251 atoms): 127 to 573 s each on 16 vCPUs (AMD EPYC, Intel Xeon)."]}